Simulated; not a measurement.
{"formula": "Ra3CaTa2O9", "space_group": "P-3m1", "property": "band gap", "method": {"name": "HSE06, without phonons or spin–orbit coupling, but for the values that name the coupling", "program": "dft"}, "notes": ["The change that spin–orbit coupling makes to the gap is from HSE06 made self-consistent with it.", "The remaining notes are on the crystal's structure and ground state.", "Nearly all the compounds of Ra from which the hull is built are copies of like elements' compounds, so a missing competing phase is likelier than usual."], "structure": {"cell": {"a": 5.977, "c": 7.372}, "sites": [["Ra", "1a", 0, 0, 0], ["Ra", "2d", "1/3", "2/3", 0.3331], ["Ca", "1b", 0, 0, 0.5], ["Ta", "2d", "1/3", "2/3", 0.832], ["O", "3e", 0.5, 0, 0], ["O", "6i", 0.1787, 0.8213, 0.6879]], "relaxed_in": "r²SCAN", "starting_structure": "a guess, made by putting other elements into another crystal's structure, with its cell estimated from like compounds, by learned potentials and a fit to DFT's volumes"}, "values": {"band_gap_eV": 4.91, "gap_type": "indirect", "valence_top_at": "A", "conduction_bottom_at": "Γ", "least_direct_gap_eV": 5.01, "least_direct_gap_at": "Γ", "band_gap_with_spin_orbit_eV": 4.84, "gap_type_with_spin_orbit": "direct, or nearly so", "least_direct_gap_with_spin_orbit_eV": 4.84}, "ground_state": {"method": "r²SCAN", "program": "dft", "energy_above_hull_meV_per_atom": 0, "band_gap_eV": 3.91, "band_gap_with_spin_orbit_eV": 3.84, "magnetic_order": "none"}, "notes_on_the_results": {"on_the_method": {"known_error": "In our tests on 35 oxides of early transition metals to which it gave over 4 eV, HSE06's gap was always wider than the measured one, mostly an edge of absorption, by 1.0 eV on average."}}, "run_times": {"this_property": ["HSE06 single point with band energies (15 atoms, 36 k-points, bands at 3 k-points): 32 s on 16 vCPUs (Intel Xeon).", "HSE06 single point (15 atoms, 18 k-points): 10 s on 16 vCPUs (Intel Xeon).", "HSE06+SOC single point (15 atoms, 18 k-points): 3.6 min on 32 vCPUs (Intel Xeon).", "Together these used 2.1 vCPU-hours."]}}